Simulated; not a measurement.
{"material": "a (111) superlattice of perovskite SrTiO₃ and CaZrO₃, with 1 and 1 planes of cations in turn, stress-free", "wanted": "its energy against competing phases", "series": ["a (111) superlattice of perovskite SrTiO₃ and another oxide, with 1 and 1 planes of cations in turn, stress-free: that oxide changes", "a (hkl) superlattice of perovskite SrTiO₃ and CaZrO₃, with 1 and 1 planes of cations in turn, stress-free: the layers' plane changes", "a (111) superlattice of perovskite SrTiO₃ and CaZrO₃, stress-free: the number of planes of each changes"], "method": "Plane-wave PAW DFT in VASP 6.6.1 (a patched build, r10 and r13), at 0 K and without spin, in a neutral periodic cell, Sr₄Ca₄Ti₄Zr₄O₂₄. It has a cutoff of 600 eV, mostly the GW potentials, a correction for Pulay stress, and 8 k-points, moved a quarter of a step off Γ. The learned potential PET-MAD searched for distortions from 34 shaken starts, and PBEsol relaxed its lowest minimum. Each functional relaxed the atoms and the lattice itself, and went on downhill wherever a vibration at Γ was unstable, alone or with a strain, whose stiffness was taken from the learned potential. So only distortions with this cell's period were tried. Each other phase has its own search and relaxations, in a cell and on a k-mesh of its own. HSE06's energies are for the r²SCAN+rVV10 structures, as PBEsol's on a fine k-mesh plus the hybrid's change from it on a coarse one.", "definitions": "A formula unit is that of the undoped host, SrTiO₃, with its share of any added or missing atoms. Energies have no zero-point or thermal part, and no surfaces. A cell's framework is the bonds of the cations on Ti's sites, up to 1.3 times each one's mean length. The cell counts as its phase while it keeps most of the ideal framework's bonds, gains few others, and keeps roughly its shape, so it may be tilted, distorted, or rebuilt around a dopant. Coordinations are Hoppe's effective ones. Other compounds of these elements, which weren't tried, may lie lower.", "known_errors": ["These energies have no check against measurements for such oxides.", "No superlattice has a check against measurements.", "In four cases, finer k-meshes moved these energies by up to 1.5 meV per formula unit (6% of that difference), and HSE06's by up to 4 meV (1% of that one).", "The learned potential slightly favours polar forms. Of the first 135 cells that were searched again from another seed, two ended lower, by 1 and 4 meV per formula unit. "], "a_formula_unit_could_split_into": {"perovskite SrTiO₃": 0.5, "perovskite CaZrO₃": 0.5}, "its energy over the compounds into which it could split, in meV per formula unit": {"r²SCAN+rVV10": 135.2, "PBEsol": 120.0, "LDA": 130.4, "HSE06": 123.5, "methods_agree_on_the_sign": "yes"}, "each_phase_in_r²SCAN+rVV10": {"perovskite": {"space_group": "Pc", "a_b_c_A": [3.96, 3.96, 3.947], "volume_per_formula_unit_A3": 61.9, "mean_bond_A_and_coordination": {"Sr": [2.649, 8.6], "Ca": [2.5, 7.2], "Zr": [2.086, 6.0], "Ti": [1.966, 6.0]}, "framework's_bonds": {"ideal": 48, "lost": 0, "new": 0}, "largest_shift_from_an_ideal_site_A": 0.52, "HSE06_gap_eV": 4.52}, "perovskite SrTiO₃": {"space_group": "Cc", "a_b_c_A": [3.899, 3.899, 3.894], "volume_per_formula_unit_A3": 59.2, "mean_bond_A_and_coordination": {"Sr": [2.743, 11.7], "Ti": [1.949, 5.9]}, "framework's_bonds": {"ideal": 24, "lost": 0, "new": 0}, "largest_shift_from_an_ideal_site_A": 0.13, "HSE06_gap_eV": 3.49}, "perovskite CaZrO₃": {"space_group": "Pnma", "a_b_c_A": [4.003, 4.003, 3.995], "volume_per_formula_unit_A3": 63.97, "mean_bond_A_and_coordination": {"Ca": [2.438, 6.3], "Zr": [2.098, 6.0]}, "framework's_bonds": {"ideal": 24, "lost": 0, "new": 0}, "largest_shift_from_an_ideal_site_A": 0.65, "HSE06_gap_eV": 5.68}}, "run_times": ["a search with the learned potential PET-MAD, 3 runs (20 to 40 atoms): 64 to 170 s each on 16 vCPUs (AMD EPYC).", "PBEsol relaxation in VASP, 2 runs (40 atoms): 267 to 450 s each on 32 vCPUs (AMD EPYC).", "PBEsol forces on displaced atoms in VASP, 4 runs (40 atoms): 1,754 to 2,192 s each on 32 vCPUs (AMD EPYC).", "r²SCAN+rVV10 relaxation in VASP (40 atoms): 1,233 s on 32 vCPUs (AMD EPYC).", "PBEsol permittivity and Born charges by perturbation theory in VASP, 2 runs (40 atoms): 1,841 to 2,537 s each on 32 vCPUs (AMD EPYC).", "r²SCAN+rVV10 forces on displaced atoms in VASP, 4 runs (40 atoms): 798 to 1,445 s each on 32 vCPUs (AMD EPYC, Intel Xeon).", "LDA relaxation in VASP (40 atoms): 266 s on 32 vCPUs (AMD EPYC).", "LDA forces on displaced atoms in VASP, 4 runs (40 atoms): 262 to 1,380 s each on 32 vCPUs (AMD EPYC, Intel Xeon).", "r²SCAN+rVV10 relaxation under constant forces in VASP, 2 runs (40 atoms): 757 to 1,175 s each on 32 vCPUs (AMD EPYC).", "r²SCAN+rVV10 levels on a fine mesh in VASP (40 atoms): 1,089 s on 32 vCPUs (AMD EPYC).", "PBEsol relaxation under constant forces in VASP, 2 runs (40 atoms): 381 s each on 32 vCPUs (AMD EPYC, Intel Xeon).", "PBEsol levels on a fine mesh in VASP, 2 runs (40 atoms): 598 to 681 s each on 32 vCPUs (AMD EPYC, Intel Xeon).", "LDA permittivity and Born charges by perturbation theory in VASP (40 atoms): 1,596 s on 32 vCPUs (AMD EPYC).", "LDA relaxation under constant forces in VASP, 2 runs (40 atoms): 279 to 338 s each on 32 vCPUs (Intel Xeon).", "LDA levels on a fine mesh in VASP (40 atoms): 569 s on 32 vCPUs (AMD EPYC).", "HSE06 single point in VASP, 3 runs (20 to 40 atoms): 371 to 1,282 s each on 32 vCPUs (AMD EPYC).", "dielectric-dependent hybrid single point in VASP (40 atoms): 1,256 s on 32 vCPUs (AMD EPYC).", "PBEsol relaxation in VASP, 4 runs (20 atoms): 86 to 316 s each on 16 vCPUs (AMD EPYC, Intel Xeon).", "PBEsol forces on displaced atoms in VASP, 4 runs (20 atoms): 560 to 1,289 s each on 16 vCPUs (AMD EPYC).", "r²SCAN+rVV10 relaxation in VASP, 3 runs (20 atoms): 293 to 1,237 s each on 16 vCPUs (AMD EPYC).", "PBEsol permittivity and Born charges by perturbation theory in VASP, 2 runs (20 atoms): 764 to 1,308 s each on 16 vCPUs (AMD EPYC).", "r²SCAN+rVV10 forces on displaced atoms in VASP, 5 runs (20 atoms): 593 to 871 s each on 16 vCPUs (AMD EPYC).", "LDA relaxation in VASP, 2 runs (20 atoms): 154 to 856 s each on 16 vCPUs (AMD EPYC).", "LDA forces on displaced atoms in VASP, 3 runs (20 atoms): 135 to 442 s each on 16 vCPUs (AMD EPYC).", "PBEsol levels on a fine mesh in VASP, 2 runs (20 atoms): 126 to 176 s each on 16 vCPUs (AMD EPYC)."]}